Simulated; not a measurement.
{"formula": "Zr2MnIr", "space_group": "P4/mmm", "property": "orbital make-up of the electronic states", "method": {"name": "r²SCAN, with Löwdin's projections of the states", "program": "our DFT code", "known_error": "In our tests on 61 crystals, our DFT code and VASP agreed within 0.05 eV on a centre and 1 point on a share nine times in ten, but another choice of orbitals often changes a share by 10 to 60% of itself, and typically moves a centre by 0.1 eV, or by 0.3 for an early metal's d and 0.7 for a metal's p."}, "notes": ["Our DFT code projects the states on free atoms' orbitals, made orthogonal by Löwdin's method, and our own script averages over energy, so counts and shares are approximate.", "A shell's centre is the mean energy of the middle 80% of its filled states, over all its element's atoms, and its marks are the means around their 10% and 90% points. Its count includes its share of the bonds, so a formally empty shell has one too.", "Energies are from the Fermi level, and states are counted down to −12 eV, or −17 for Zr 4d. A shell may have gaps between its marks, so its centre is a mean and needn't be a level. Weight in a distant band can pull a mark far out, and the centre too.", "Densities of states are of both spins, and are converged to about 5%, except beside narrow peaks and in dips. Those at the Fermi level are averaged over about 0.1 eV, so beside a steep edge they take in its tail.", "The rest of the states lies in shells that aren't named, such as most elements' outer s, or in no orbital, as between the atoms. Most metals' empty p shells aren't projected on, so their neighbours' counts and shares take in part of that weight.", "These states are calculated without spin–orbit coupling, which would split Ir 5d.", "The remaining notes are on the crystal's structure and ground state.", "r²SCAN can give a metal moments that are too large, or that the real one lacks, and can choose the wrong order."], "caution": "The crystal's structure or ground state is in some doubt; see the notes after the results.", "values": {"filled_shells": {"Zr 4d": {"electrons_per_atom": 3.1, "centre_eV": -2.39, "lower_mark_eV": -4.7, "upper_mark_eV": -0.4}, "Mn 3d": {"electrons_per_atom": 5.7, "centre_eV": -2.4, "lower_mark_eV": -3.5, "upper_mark_eV": -0.7}, "Ir 5d": {"electrons_per_atom": 8.0, "centre_eV": -3.39, "lower_mark_eV": -4.7, "upper_mark_eV": -1.7}}, "states_at_the_fermi_level_per_eV_per_atom": 0.64, "mean_states_per_eV_per_atom_in_ranges_from_the_fermi_level": {"−1.5 to 0 eV": 0.8, "−0.3 to 0 eV": 0.76, "0 to 0.3 eV": 0.61, "0 to 1.5 eV": 0.91}, "shares_at_the_fermi_level_percent": {"Zr 4d": 45, "Mn 3d": 18, "Ir 5d": 17, "the rest": 20}, "states_at_the_fermi_level_per_eV_per_atom_of_its_element": {"Zr 4d": 0.58, "Mn 3d": 0.45, "Ir 5d": 0.43}}, "structure": {"cell": {"a": 3.197, "c": 7.104}, "sites": [["Zr", "2g", 0, 0, 0.2566], ["Mn", "1c", 0.5, 0.5, 0], ["Ir", "1d", 0.5, 0.5, 0.5]], "relaxed_in": "r²SCAN", "starting_structure": "a guess, made by putting other elements into a known structure and scaling its cell"}, "ground_state": {"method": "r²SCAN", "program": "our DFT code", "energy_above_hull_meV_per_atom": 131, "magnetic_order": "antiferromagnetic"}, "notes_on_the_results": {"notes": ["Within 1.5 eV of the Fermi level the density of states, per eV and atom and averaged over about 0.1 eV, is highest (1.46) at +1.05 eV. Within 1.5 eV of the Fermi level it is lowest (0.42) at −1.00 eV.", "The remaining notes are on the crystal's structure and ground state.", "Against the structure on which the magnetic orders were first compared, the lowest one's relaxation strains the crystal by up to 5.1%."]}, "run_times": {"this_property": ["Our DFT code, r²SCAN single point with density of states (8 atoms, 363 k-points, 2,205-point k-mesh for the density of states, spin-polarised): 19 s on 16 vCPUs (AMD EPYC)."]}}